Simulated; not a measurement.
{"series": "Mn clusters on monolayer WS₂", "what_changes": "the number of atoms", "about": "These values are gathered from the members' own records, and the series may have further members that aren't given here. A pair of members is compared in the methods that have both. The methods disagree on it if two put it in opposite orders, each by more than any stated margin, and it's otherwise too close to tell if one is within that margin. Signs are counted likewise. A percentage is null where the mean size is within the margin. Agreement between methods doesn't show that they're right.", "quantities": [{"quantity": "heaped less flat, for the whole cluster (positive if flat is lower), in eV", "methods_and_checks": ["Slab DFT in our DFT code, on the lowest flat and heaped clusters that a search with learned potentials and DFT found. Each semilocal method relaxed those, and any hybrid's or VASP's values are single points. A positive binding is a gain. One that breaks or much stretches a bond of the slab counts as reacted, and is used only where no other was found, or where most clusters react. A cluster is heaped if an atom sits on top of others, or stands over 1.2 Å above one and clearly further from the slab, so an upright one counts. Any other is called flat, and can be tilted, puckered or even three-dimensional. Either may be a saddle. This method missed our own marks against measurements. In r²SCAN+rVV10, dimers' binding on metals had a median error of 47% (0.09 eV; always guessing the measured median gives 34%), too strong in 6 of 14, with the right sign in 10 of 11 changes over 0.1 eV. Lone atoms' binding, nearly all on metals, had a median error of 26% (0.53 eV; always guessing the measured median gives 15%), too strong in 21 of 26, with the right sign in 48 of 62 changes over 0.1 eV. Whether the flat cluster of six is the lower gave the observed wetting in 50 of 59 pairs, and wrongly said 'wets' in 9 and 'does not wet' in 0, while guessing that metals alone are wetted gets 50. No nitride, silica or passivated face was among these. The search can miss a form's lowest cluster, and the slab, its mesh or a sheet's cell can be too small. A search of twice the effort from another seed, on 25 random pairs whose surface mostly stays intact, ended over 0.1 eV lower for 8 of 129 structures and as much higher for 1 (by at most 1.2 eV, or 11% of that one's binding against free atoms). It found 6 forms that the first hadn't, and missed 3. With a denser mesh (and a metal one layer thicker) or a wider sheet, the binding per atom of 12 clusters of four against free atoms moved by at most 0.09 eV (2%). Heaped less flat moved by at most 0.11 eV (10% of its mean size), but for one case whose new search missed the lowest heap, by 2.0 eV."], "members": [{"member": "2 atoms", "note": "A reacted structure lies 2.3 eV lower in r²SCAN+rVV10. In PBEsol and rev-vdW-DF2 its lone adatom is another, from a wider search. Its own record lists doubts.", "r²SCAN+rVV10": 0.58, "PBEsol": 0.67, "rev-vdW-DF2": 0.5, "HSE06+D3(BJ)": 0.5}, {"member": "3 atoms", "note": "In PBEsol and rev-vdW-DF2 its lone adatom is another, from a wider search. Its own record lists doubts.", "r²SCAN+rVV10": 0.64, "PBEsol": -0.52, "rev-vdW-DF2": -0.49}, {"member": "4 atoms", "note": "In PBEsol and rev-vdW-DF2 its lone adatom is another, from a wider search. Its own record lists doubts.", "r²SCAN+rVV10": -0.3, "PBEsol": -0.03, "rev-vdW-DF2": -0.61, "HSE06+D3(BJ)": -0.02}, {"member": "5 atoms", "note": "Its flat form's atoms differ in height by 1.0 Å, so that form isn't a level layer. In PBEsol and rev-vdW-DF2 its lone adatom is another, from a wider search. Its own record lists doubts.", "r²SCAN+rVV10": -0.37, "PBEsol": -1.13, "rev-vdW-DF2": -0.96}, {"member": "6 atoms", "note": "Its flat form's atoms differ in height by 0.9 Å, so that form isn't a level layer. In PBEsol and rev-vdW-DF2 its lone adatom is another, from a wider search. Its own record lists doubts.", "r²SCAN+rVV10": -0.93, "PBEsol": -1.57, "rev-vdW-DF2": -1.73, "HSE06+D3(BJ)": 0.07}], "agreement": {"margin": 0.05, "all methods": {"on_each_member's_sign": {"agree": 2, "disagree": 2, "too_close_to_tell": 1}, "on_each_pair's_order": {"agree": 7, "disagree": 3}}, "PBEsol against r²SCAN+rVV10": {"on_each_member's_sign": {"agree": 3, "disagree": 1, "too_close_to_tell": 1}, "on_each_pair's_order": {"agree": 8, "disagree": 2}, "mean_difference": -0.44, "mean_absolute_difference_as_percent_of_the_mean_size": 103.5, "mean_absolute_difference_in_changes_between_members_as_percent_of_their_mean_size": 90.7}, "rev-vdW-DF2 against r²SCAN+rVV10": {"on_each_member's_sign": {"agree": 4, "disagree": 1}, "on_each_pair's_order": {"agree": 9, "disagree": 1}, "mean_difference": -0.582, "mean_absolute_difference_as_percent_of_the_mean_size": 103.2, "mean_absolute_difference_in_changes_between_members_as_percent_of_their_mean_size": 63.3}, "HSE06+D3(BJ) against r²SCAN+rVV10": {"on_each_member's_sign": {"agree": 1, "disagree": 1, "too_close_to_tell": 1}, "on_each_pair's_order": {"agree": 2, "disagree": 1}, "mean_difference": 0.4, "mean_absolute_difference_as_percent_of_the_mean_size": 75.1, "mean_absolute_difference_in_changes_between_members_as_percent_of_their_mean_size": 71.5}}}, {"quantity": "binding of the last atom, against a lone adatom, in eV", "methods_and_checks": ["Slab DFT in our DFT code, on the lowest flat and heaped clusters that a search with learned potentials and DFT found. Each semilocal method relaxed those, and any hybrid's or VASP's values are single points. A positive binding is a gain. One that breaks or much stretches a bond of the slab counts as reacted, and is used only where no other was found, or where most clusters react. A cluster is heaped if an atom sits on top of others, or stands over 1.2 Å above one and clearly further from the slab, so an upright one counts. Any other is called flat, and can be tilted, puckered or even three-dimensional. Either may be a saddle. This method missed our own marks against measurements. In r²SCAN+rVV10, dimers' binding on metals had a median error of 47% (0.09 eV; always guessing the measured median gives 34%), too strong in 6 of 14, with the right sign in 10 of 11 changes over 0.1 eV. Lone atoms' binding, nearly all on metals, had a median error of 26% (0.53 eV; always guessing the measured median gives 15%), too strong in 21 of 26, with the right sign in 48 of 62 changes over 0.1 eV. Whether the flat cluster of six is the lower gave the observed wetting in 50 of 59 pairs, and wrongly said 'wets' in 9 and 'does not wet' in 0, while guessing that metals alone are wetted gets 50. No nitride, silica or passivated face was among these. The search can miss a form's lowest cluster, and the slab, its mesh or a sheet's cell can be too small. A search of twice the effort from another seed, on 25 random pairs whose surface mostly stays intact, ended over 0.1 eV lower for 8 of 129 structures and as much higher for 1 (by at most 1.2 eV, or 11% of that one's binding against free atoms). It found 6 forms that the first hadn't, and missed 3. With a denser mesh (and a metal one layer thicker) or a wider sheet, the binding per atom of 12 clusters of four against free atoms moved by at most 0.09 eV (2%). Heaped less flat moved by at most 0.11 eV (10% of its mean size), but for one case whose new search missed the lowest heap, by 2.0 eV."], "members": [{"member": "2 atoms", "note": "A reacted structure lies 2.3 eV lower in r²SCAN+rVV10. In PBEsol and rev-vdW-DF2 its lone adatom is another, from a wider search. Its own record lists doubts.", "r²SCAN+rVV10": 0.83, "PBEsol": 0.95, "rev-vdW-DF2": 0.66, "HSE06+D3(BJ)": 0.72}, {"member": "3 atoms", "note": "In PBEsol and rev-vdW-DF2 its lone adatom is another, from a wider search. Its own record lists doubts.", "r²SCAN+rVV10": 1.42, "PBEsol": 1.41, "rev-vdW-DF2": 1.85}, {"member": "4 atoms", "note": "In PBEsol and rev-vdW-DF2 its lone adatom is another, from a wider search. Its own record lists doubts.", "r²SCAN+rVV10": 1.43, "PBEsol": 1.26, "rev-vdW-DF2": 1.33}, {"member": "5 atoms", "note": "Its flat form's atoms differ in height by 1.0 Å, so that form isn't a level layer. In PBEsol and rev-vdW-DF2 its lone adatom is another, from a wider search. Its own record lists doubts.", "r²SCAN+rVV10": 1.23, "PBEsol": 1.74, "rev-vdW-DF2": 1.67}, {"member": "6 atoms", "note": "Its flat form's atoms differ in height by 0.9 Å, so that form isn't a level layer. In PBEsol and rev-vdW-DF2 its lone adatom is another, from a wider search. Its own record lists doubts.", "r²SCAN+rVV10": 1.82, "PBEsol": 1.95, "rev-vdW-DF2": 2.04}], "agreement": {"margin": 0.05, "all methods": {"on_each_member's_sign": {"agree": 5, "disagree": 0}, "on_each_pair's_order": {"agree": 7, "disagree": 2, "too_close_to_tell": 1}}, "PBEsol against r²SCAN+rVV10": {"on_each_member's_sign": {"agree": 5, "disagree": 0}, "on_each_pair's_order": {"agree": 7, "disagree": 2, "too_close_to_tell": 1}, "mean_difference": 0.116, "mean_absolute_difference_as_percent_of_the_mean_size": 14.0, "mean_absolute_difference_in_changes_between_members_as_percent_of_their_mean_size": 68.8}, "rev-vdW-DF2 against r²SCAN+rVV10": {"on_each_member's_sign": {"agree": 5, "disagree": 0}, "on_each_pair's_order": {"agree": 8, "disagree": 1, "too_close_to_tell": 1}, "mean_difference": 0.164, "mean_absolute_difference_as_percent_of_the_mean_size": 20.2, "mean_absolute_difference_in_changes_between_members_as_percent_of_their_mean_size": 80.3}}}]}